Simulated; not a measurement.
{"formula": "Ra3OsO6", "space_group": "I4/m", "property": "Bader charges", "method": {"name": "r²SCAN, with Bader's analysis of the density", "program": "our DFT code", "known_error": "In our tests on over 100 crystals, our DFT code's and VASP's mean charges of an element differed by 0.01 e in the median, and by about 0.3 e at most, in perchlorates, where our DFT code's match a calculation with all the electrons."}, "notes": ["Sites are numbered by element in the order of the structure's list, and are given only where an element's atoms differ by 0.05 e or more.", "A Bader charge is not an oxidation state: in a salt it's usually smaller, and in an alloy it also counts how the atoms share the space.", "Our own script averages the atoms' charges, and gives any maximum of the density on a bond between two like atoms of a non-metal or metalloid to those atoms.", "Electrons between the atoms, as in an electride, count as an atom's unless the density has a maximum there.", "The values leave out spin–orbit coupling.", "The remaining notes are on the crystal's structure and ground state.", "Nearly all the compounds of Ra from which the hull is built are copies of like elements' compounds, so a missing competing phase is likelier than usual.", "Without a U, r²SCAN can turn an insulating oxide or halide with moments into a metal.", "The magnetic orders were compared without spin–orbit coupling, which is strong on Os, and can change which is lowest.", "r²SCAN can give a metal moments that are too large, or that the real one lacks, and can choose the wrong order."], "caution": "The crystal's structure or ground state is in some doubt; see the notes after the results.", "structure": {"cell": {"a": 6.221, "c": 9.203}, "sites": [["Ra", "2a", 0, 0, 0], ["Ra", "4d", 0, 0.5, 0.25], ["Os", "2b", 0, 0, 0.5], ["O", "4e", 0, 0, 0.2844], ["O", "8h", 0.2277, 0.3596, 0]], "relaxed_in": "r²SCAN", "starting_structure": "a guess, made by putting other elements into another crystal's structure, with its cell estimated from like compounds, by learned potentials and a fit to DFT's volumes"}, "values": {"mean_charges_e": {"Ra": 1.61, "Os": 2.56, "O": -1.23}, "charges_of_unlike_sites_e": {"O1": -1.28, "O2": -1.21}, "mean_basin_volumes_Å3": {"Ra": 27.0, "Os": 10.1, "O": 14.5}}, "ground_state": {"method": "r²SCAN", "program": "our DFT code", "energy_above_hull_meV_per_atom": 19, "magnetic_order": "antiferromagnetic"}, "notes_on_the_results": {"notes": ["The remaining notes are on the crystal's structure and ground state.", "The Os ions lie on a symmetry axis and, by a rough count from the net moment, may have their d level partly filled. Uniform strains that split it led to no clearly lower state, but no run started from a Jahn–Teller distortion that alternates from ion to ion. So r²SCAN could have missed a gap that needs such a distortion, or an order of the orbitals or charges.", "Spin–orbit coupling takes the ground state's density of states at the Fermi level from 0.24 to 0.09 per eV per atom."]}, "run_times": {"this_property": ["Our DFT code, r²SCAN single point with Bader charges (20 atoms, 256 k-points, spin-polarised): 71 s on 16 vCPUs (Intel Xeon)."]}}